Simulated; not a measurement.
{"material": "Fd-3m La₂Zr₂O₇(110) on Cmce BaSiN₂(010)", "family": "junctions of semiconductors and insulators", "design": {"substrate": "BaSiN2", "film": "La2Zr2O7", "fit": 1}, "method": "One abrupt interface between two stoichiometric slabs in vacuum, at 0 K, with the film strained to the substrate. Indices are on the axes of each space group's standard setting. Each crystal was relaxed beforehand in r²SCAN+rVV10 in VASP. The learned potential PET-MAD ranked its faces and endings, and with D3 chose the arrangement, and but for magnetic metals and some other magnets set the film's thinning and inner displacements and each slab's far face, which DFT holds as they are. r²SCAN+rVV10 in our DFT code (PAW, 480 eV, dipole correction) relaxed up to 6 Å on each side of the interface, and the same atoms of each slab alone, for up to three pairs of endings. The values are those of the pair with the highest work of separation less the cost of its two cuts, which is the potential's less what the bare slabs gain in DFT. Band edges are those of the unstrained bulk crystals in HSE06, plus any spin–orbit shift from r²SCAN in VASP, lined up by the atoms' potentials in each slab's middle, and followed to the interface along any field there.", "check_against_measurements": {"summary": "The valence offsets were compared with published measurements on 103 pairs, whatever face was measured, and the conduction offsets on 40, many of them derived from measured gaps. They were 0.91 and 0.93 eV off (root mean square). Half of the valence offsets were within 0.38 eV, but 19 missed by over 1 eV, and the worst by 3.9 eV. Sorted afterwards, those with a face that is said to be made neutral by a partly filled plane, or with a warning of a field, did no better than predicting no change, and those with a gap of over 6 eV were about 1.2 eV off. The work and the dipole are unchecked. About a fifth of the library was added after this comparison: most of its magnets, ordered alloys and semimetals, every crystal of over 24 atoms, and those with Pr, Nd or a noble gas.", "properties": {"valence offset": {"bar": "missed, with a mean error in a change of 0.92 eV, against a bar of 0.35 and 1.76 for predicting no change", "least_change_taken_as_resolved": "0.95 eV"}, "conduction offset": {"bar": "missed, with a mean error in a change of 0.70 eV, against a bar of 0.35 and 1.42 for predicting no change", "least_change_taken_as_resolved": "0.95 eV"}}}, "known_limit": "Our DFT code often warns that a k-mesh, which is shifted off Γ, lacks the crystal's symmetry. For 107 bulk crystals with that warning, the HSE06 gaps were within 0.1 eV of VASP's. Its effect on the slabs is untested.", "warnings": ["Nothing tests how far the two crystals would react in time, or whether this interface could be grown. Other faces, endings or oxygen contents can give very different values."], "caution": "Some of these results are doubtful; see the notes after them.", "substrate": {"formula": "BaSiN2", "space_group": "Cmce", "lattice_lengths_A": [5.599, 11.371, 7.574], "face": "(010)", "cells_in_the_ending": 1, "outer_planes_before_relaxing": "Ba₂, N₄ at 0.7 Å, Si₂ at 1.3 Å, Si₂ at 2.4 Å", "on_the_relaxed_bare_face": "each element's outermost atom lies at a depth of 0.0 Å for Ba, 0.6 Å for N and 1.2 Å for Si", "hse06_gap_eV": 4.14, "r2scan_rvv10_gap_without_spin_orbit_coupling_eV": 3.4, "spin_orbit_coupling_included": true, "bare_ionisation_energy_eV": 2.33, "bare_electron_affinity_eV": -1.81}, "film": {"formula": "La2Zr2O7", "space_group": "Fd-3m", "lattice_lengths_A": [10.784, 10.784, 10.784], "face": "(110)", "cells_in_the_ending": 1, "outer_planes_before_relaxing": "O₂, LaZr at 0.3 Å, O₂ at 0.7 Å, La₂Zr₂O₆ at 2.2 Å (the cut goes through a plane of O₄, and leaves it partly filled, with O₂)", "on_the_relaxed_bare_face": "each element's outermost atom lies at a depth of 0.0 Å for O, 0.2 Å for La and 0.3 Å for Zr", "note": "The lattice lengths are the unstrained crystal's, and the bare levels the strained film's.", "hse06_gap_eV": 5.55, "r2scan_rvv10_gap_without_spin_orbit_coupling_eV": 4.49, "spin_orbit_coupling_included": true, "bare_ionisation_energy_eV": 6.71, "bare_electron_affinity_eV": 1.16}, "fit": "1 cell of La₂Zr₂O₇(110) on 2 of BaSiN₂(010), with [1-10] along [001], in 84.8 Å² and 238 atoms; the film is strained by +3.9% and −0.7% in the plane and −1.0% along its normal", "values": {"valence_offset_eV": -2.98, "conduction_offset_eV": -1.57, "work_of_separation_J_per_m2": 0.72, "shortest_distance_across_A": 2.38, "interface_dipole_eV": 1.4, "alignment": "staggered (type II), with the lower conduction edge in La₂Zr₂O₇ and the higher valence edge in BaSiN₂"}, "standard_errors": {}, "definitions": {"valence_offset_eV": "The film's valence edge less the substrate's.", "conduction_offset_eV": "The film's conduction edge less the substrate's.", "work_of_separation_J_per_m2": "The energy to part the interface into two relaxed slabs, with the film still strained.", "shortest_distance_across_A": "The shortest distance between an atom of the substrate and one of the film.", "interface_dipole_eV": "How far joining raises the film's levels against the substrate's, from where a common vacuum level puts them."}, "search": ["the learned potential PET-MAD, with D3's dispersion, relaxed 32 placings, and has a work of separation of 0.72 J/m² for this one", "BaSiN₂ ends, before relaxing and in one cell of its face, in Ba₂, N₄ at 0.7 Å, Si₂ at 1.3 Å, Si₂ at 2.4 Å", "La₂Zr₂O₇ ends, before relaxing and in one cell of its face, in O₂, LaZr at 0.3 Å, O₂ at 0.7 Å, La₂Zr₂O₆ at 2.2 Å (the cut goes through a plane of O₄, and leaves it partly filled, with O₂)"], "other_endings": [], "bonding": "shortest distance across 2.38 Å (Zr–N, the film's atom first); contacts within 1.17 times their covalent radii and 0.7 Å of both atoms' shortest: Zr–N 1.2 per nm² at 2.38 Å, La–N 1.2 per nm² at 2.50 Å, O–Ba 5.9 per nm² at 2.55–3.06 Å, La–Ba 1.2 per nm² at 3.18 Å, Zr–Ba 1.2 per nm² at 4.44 Å", "structure": {"cell_A": [[0.0, 7.574, 0.0], [-11.199, 0.0, 0.0], [0.0, 0.0, 56.0]], "symbols": "Ba Ba N N N N Si Si Si Si N N N N Ba Ba Ba Ba N N N N Si Si Si Si N N N N Ba Ba Ba Ba N N N N Si Si Si Si N N N N Ba Ba Ba Ba N N N N Si Si Si Si N N N N Ba Ba Ba Ba N N N N Si Si Si Si N N N N Ba Ba Ba Ba N N N N Si Si Si Si N N N N Ba Ba Ba Ba N N N N Si Si Si Si N N N N Ba Ba Ba Ba N N N N Si Si Si Si N N N N Ba Ba O O La Zr O O La La Zr Zr O O O O O O O O O O La La Zr Zr O O O O La La Zr Zr O O O O O O O O O O La La Zr Zr O O O O La La Zr Zr O O O O O O O O O O La La Zr Zr O O O O La La Zr Zr O O O O O O O O O O La La Zr Zr O O O O La La Zr Zr O O O O O O O O La Zr O O", "substrate_atoms": 128, "positions_from_the_learned_potential_A": [[-2.79, 0.37, 7.15], [-5.6, 3.43, 7.15], [-2.8, 3.13, 7.86], [-5.6, 0.67, 7.86], [-4.2, 5.69, 7.95], [-1.4, 5.69, 7.94], [-2.8, 4.82, 8.43], [-5.6, 6.56, 8.43], [-2.8, 2.72, 9.59], [-11.2, 1.09, 9.59], [-1.4, 1.9, 10.15], [-4.2, 1.9, 10.15], [-2.8, 4.39, 10.16], [-5.6, 6.99, 10.16], [-2.8, 7.06, 10.88], [-11.2, 4.32, 10.88], [-5.6, 0.49, 12.83], [-2.8, 3.3, 12.83], [-5.6, 3.18, 13.54], [-2.8, 0.61, 13.54], [-1.4, 5.68, 13.59], [-4.2, 5.68, 13.59], [-5.6, 4.85, 14.14], [-2.8, 6.51, 14.14], [-0.0, 2.72, 15.26], [-2.8, 1.06, 15.26], [-4.2, 1.89, 15.8], [-1.4, 1.89, 15.8], [-5.6, 4.4, 15.85], [-2.8, 6.96, 15.85], [-0.0, 7.08, 16.57], [-2.8, 4.28, 16.57], [-2.8, 0.49, 18.51], [-5.6, 3.3, 18.51], [-2.8, 3.18, 19.23], [-5.6, 0.61, 19.23], [-4.2, 5.68, 19.28], [-1.4, 5.68, 19.28], [-2.8, 4.85, 19.82], [-5.6, 6.51, 19.82], [-2.8, 2.72, 20.95], [-0.0, 1.06, 20.95], [-1.4, 1.89, 21.49], [-4.2, 1.89, 21.49], [-2.8, 4.4, 21.54], [-5.6, 6.96, 21.54], [-2.8, 7.08, 22.26], [-0.0, 4.28, 22.26], [-5.59, 0.5, 24.22], [-2.79, 3.28, 24.23], [-5.49, 3.11, 25.07], [-2.91, 0.62, 24.99], [-1.42, 5.74, 24.85], [-4.22, 5.67, 25.1], [-5.54, 4.74, 25.63], [-2.78, 6.52, 25.55], [-0.08, 2.81, 26.58], [-2.83, 1.02, 26.73], [-4.33, 1.64, 27.41], [-1.5, 2.03, 27.13], [-5.51, 4.29, 27.43], [-2.61, 6.94, 27.26], [-11.16, 7.4, 28.15], [-2.49, 4.37, 28.13], [-8.39, 0.37, 7.15], [-11.19, 3.43, 7.15], [-8.4, 3.13, 7.86], [-0.0, 0.67, 7.86], [-9.8, 5.69, 7.95], [-7.0, 5.69, 7.94], [-8.4, 4.82, 8.43], [-11.2, 6.56, 8.43], [-8.4, 2.72, 9.59], [-5.6, 1.09, 9.59], [-7.0, 1.9, 10.15], [-9.8, 1.9, 10.15], [-8.4, 4.39, 10.16], [-11.2, 6.99, 10.16], [-8.4, 7.06, 10.88], [-5.6, 4.32, 10.88], [-11.2, 0.49, 12.83], [-8.4, 3.3, 12.83], [0.0, 3.18, 13.54], [-8.4, 0.61, 13.54], [-7.0, 5.68, 13.59], [-9.8, 5.68, 13.59], [-11.2, 4.85, 14.14], [-8.4, 6.51, 14.14], [-5.6, 2.72, 15.26], [-8.4, 1.06, 15.26], [-9.8, 1.89, 15.8], [-7.0, 1.89, 15.8], [0.0, 4.4, 15.85], [-8.4, 6.96, 15.85], [-5.6, 7.08, 16.57], [-8.4, 4.28, 16.57], [-8.4, 0.49, 18.51], [-11.2, 3.3, 18.51], [-8.4, 3.18, 19.23], [0.0, 0.61, 19.23], [-9.8, 5.68, 19.28], [-7.0, 5.68, 19.28], [-8.4, 4.85, 19.82], [-11.2, 6.51, 19.82], [-8.4, 2.72, 20.95], [-5.6, 1.06, 20.95], [-7.0, 1.89, 21.49], [-9.8, 1.89, 21.49], [-8.4, 4.4, 21.54], [0.0, 6.96, 21.54], [-8.4, 7.08, 22.26], [-5.6, 4.28, 22.26], [-0.03, 0.53, 24.21], [-8.4, 3.23, 24.24], [-0.08, 3.22, 24.85], [-8.42, 0.52, 24.83], [-7.01, 5.56, 25.2], [-9.81, 5.61, 24.72], [-0.02, 4.91, 25.41], [-8.5, 6.42, 25.45], [-5.62, 2.62, 26.78], [-8.53, 1.01, 26.54], [-9.91, 1.9, 27.0], [-7.12, 1.85, 26.99], [-11.17, 4.5, 27.13], [-8.68, 6.92, 27.12], [-6.05, 6.96, 27.5], [-8.53, 4.11, 28.03], [-6.36, 2.75, 48.85], [-6.37, 6.17, 48.85], [-4.89, 0.7, 48.61], [-5.26, 4.47, 48.52], [-3.71, 5.94, 48.27], [-3.71, 3.0, 48.26], [-7.83, 6.39, 46.86], [-7.83, 2.55, 46.85], [-2.43, 6.27, 46.72], [-2.43, 2.67, 46.71], [-6.19, 0.68, 46.8], [-9.06, 4.47, 46.71], [-1.47, 4.47, 46.83], [-2.89, 0.69, 47.07], [-6.0, 4.47, 46.71], [-9.4, 0.68, 46.82], [-3.69, 6.06, 45.2], [-0.83, 6.71, 45.4], [-0.83, 2.23, 45.38], [-3.69, 2.88, 45.2], [-10.68, 4.47, 45.12], [-5.21, 0.68, 44.77], [-5.13, 4.47, 44.83], [-10.56, 0.68, 45.07], [-6.42, 2.89, 44.55], [-9.24, 2.22, 44.56], [-9.24, 6.72, 44.55], [-6.42, 6.05, 44.55], [-2.26, 2.58, 43.03], [-2.26, 6.36, 43.03], [-7.85, 2.58, 43.03], [-7.85, 6.36, 43.03], [-0.86, 4.47, 43.03], [-3.65, 0.69, 43.03], [-6.95, 0.68, 43.03], [-8.76, 4.47, 43.03], [-0.36, 0.67, 43.03], [-4.15, 4.48, 43.03], [-9.25, 2.24, 41.47], [-6.46, 2.91, 41.48], [-6.45, 6.03, 41.47], [-9.26, 6.7, 41.47], [-5.05, 0.68, 41.14], [-10.65, 4.47, 41.14], [-10.65, 0.68, 41.15], [-5.05, 4.47, 41.15], [-0.86, 6.7, 40.82], [-3.65, 6.03, 40.82], [-3.66, 2.91, 40.81], [-0.85, 2.24, 40.82], [-7.86, 6.36, 39.26], [-7.85, 2.58, 39.26], [-2.26, 6.36, 39.26], [-2.25, 2.58, 39.26], [-6.46, 0.68, 39.26], [-9.25, 4.47, 39.26], [-1.35, 4.47, 39.26], [-3.16, 0.68, 39.26], [-5.96, 4.46, 39.26], [-9.75, 0.69, 39.26], [-3.65, 6.03, 37.7], [-0.86, 6.7, 37.7], [-0.85, 2.25, 37.7], [-3.66, 2.91, 37.7], [-10.65, 4.47, 37.37], [-5.05, 0.68, 37.37], [-5.06, 4.47, 37.37], [-10.65, 0.68, 37.37], [-6.46, 2.91, 37.04], [-9.25, 2.24, 37.05], [-9.26, 6.7, 37.04], [-6.45, 6.03, 37.04], [-2.26, 2.58, 35.48], [-2.26, 6.36, 35.48], [-7.85, 2.58, 35.49], [-7.85, 6.36, 35.48], [-0.86, 4.47, 35.48], [-3.65, 0.69, 35.48], [-6.95, 0.68, 35.48], [-8.76, 4.47, 35.49], [-0.36, 0.67, 35.49], [-4.15, 4.48, 35.48], [-9.23, 2.2, 33.96], [-6.41, 2.89, 33.97], [-6.42, 6.03, 33.99], [-9.27, 6.7, 33.96], [-5.24, 0.65, 33.76], [-10.59, 4.5, 33.46], [-10.58, 0.66, 33.44], [-5.11, 4.47, 33.63], [-0.85, 6.7, 33.09], [-3.69, 6.11, 33.28], [-3.65, 2.86, 33.27], [-0.78, 2.32, 33.13], [-7.8, 6.37, 31.71], [-7.77, 2.5, 31.8], [-2.47, 6.31, 31.73], [-2.32, 2.72, 31.81], [-6.16, 0.62, 31.71], [-9.11, 4.42, 31.73], [-1.5, 4.54, 31.43], [-2.51, 0.75, 31.2], [-5.97, 4.49, 31.81], [-9.45, 0.66, 31.68], [-3.87, 6.0, 30.25], [-3.69, 3.09, 30.28], [-4.59, 1.02, 29.84], [-5.42, 4.44, 29.82], [-6.45, 2.72, 29.83], [-6.85, 5.84, 29.66]], "relaxed_positions_A": [[-2.79, 0.37, 7.15], [-5.6, 3.43, 7.15], [-2.8, 3.13, 7.86], [-5.6, 0.67, 7.86], [-4.2, 5.69, 7.95], [-1.4, 5.69, 7.94], [-2.8, 4.82, 8.43], [-5.6, 6.56, 8.43], [-2.8, 2.72, 9.59], [-11.2, 1.09, 9.59], [-1.4, 1.9, 10.15], [-4.2, 1.9, 10.15], [-2.8, 4.39, 10.16], [-5.6, 6.99, 10.16], [-2.8, 7.06, 10.88], [-11.2, 4.32, 10.88], [-5.6, 0.49, 12.83], [-2.8, 3.3, 12.83], [-5.6, 3.18, 13.54], [-2.8, 0.61, 13.54], [-1.4, 5.68, 13.59], [-4.2, 5.68, 13.59], [-5.6, 4.85, 14.14], [-2.8, 6.51, 14.14], [0.0, 2.72, 15.26], [-2.8, 1.06, 15.26], [-4.2, 1.89, 15.8], [-1.4, 1.89, 15.8], [-5.6, 4.4, 15.85], [-2.8, 6.96, 15.85], [0.0, 7.08, 16.57], [-2.8, 4.28, 16.57], [-2.8, 0.49, 18.51], [-5.6, 3.3, 18.51], [-2.8, 3.18, 19.23], [-5.6, 0.61, 19.23], [-4.2, 5.68, 19.28], [-1.4, 5.68, 19.28], [-2.8, 4.85, 19.82], [-5.6, 6.51, 19.82], [-2.8, 2.72, 20.95], [0.0, 1.06, 20.95], [-1.4, 1.89, 21.49], [-4.2, 1.89, 21.49], [-2.8, 4.4, 21.54], [-5.6, 6.96, 21.54], [-2.8, 7.08, 22.26], [0.0, 4.28, 22.26], [-5.6, 0.5, 24.19], [-2.79, 3.31, 24.22], [-5.5, 3.13, 25.06], [-2.92, 0.64, 25.0], [-1.43, 5.75, 24.89], [-4.23, 5.69, 25.11], [-5.56, 4.76, 25.62], [-2.8, 6.54, 25.57], [-0.08, 2.82, 26.58], [-2.84, 1.05, 26.73], [-4.34, 1.68, 27.4], [-1.51, 2.04, 27.13], [-5.52, 4.3, 27.42], [-2.66, 6.96, 27.28], [-11.19, 7.39, 28.15], [-2.51, 4.38, 28.09], [-8.39, 0.37, 7.15], [-11.19, 3.43, 7.15], [-8.4, 3.13, 7.86], [-0.0, 0.67, 7.86], [-9.8, 5.69, 7.95], [-7.0, 5.69, 7.94], [-8.4, 4.82, 8.43], [-11.2, 6.56, 8.43], [-8.4, 2.72, 9.59], [-5.6, 1.09, 9.59], [-7.0, 1.9, 10.15], [-9.8, 1.9, 10.15], [-8.4, 4.39, 10.16], [-11.2, 6.99, 10.16], [-8.4, 7.06, 10.88], [-5.6, 4.32, 10.88], [-11.2, 0.49, 12.83], [-8.4, 3.3, 12.83], [0.0, 3.18, 13.54], [-8.4, 0.61, 13.54], [-7.0, 5.68, 13.59], [-9.8, 5.68, 13.59], [-11.2, 4.85, 14.14], [-8.4, 6.51, 14.14], [-5.6, 2.72, 15.26], [-8.4, 1.06, 15.26], [-9.8, 1.89, 15.8], [-7.0, 1.89, 15.8], [0.0, 4.4, 15.85], [-8.4, 6.96, 15.85], [-5.6, 7.08, 16.57], [-8.4, 4.28, 16.57], [-8.4, 0.49, 18.51], [-11.2, 3.3, 18.51], [-8.4, 3.18, 19.23], [0.0, 0.61, 19.23], [-9.8, 5.68, 19.28], [-7.0, 5.68, 19.28], [-8.4, 4.85, 19.82], [-11.2, 6.51, 19.82], [-8.4, 2.72, 20.95], [-5.6, 1.06, 20.95], [-7.0, 1.89, 21.49], [-9.8, 1.89, 21.49], [-8.4, 4.4, 21.54], [0.0, 6.96, 21.54], [-8.4, 7.08, 22.26], [-5.6, 4.28, 22.26], [-0.03, 0.53, 24.2], [-8.41, 3.25, 24.24], [-0.09, 3.23, 24.86], [-8.43, 0.53, 24.83], [-7.01, 5.58, 25.18], [-9.82, 5.62, 24.74], [-0.02, 4.91, 25.43], [-8.51, 6.44, 25.45], [-5.64, 2.64, 26.77], [-8.54, 1.02, 26.54], [-9.92, 1.89, 27.01], [-7.14, 1.88, 26.98], [-11.17, 4.5, 27.14], [-8.67, 6.93, 27.13], [-6.05, 6.97, 27.5], [-8.53, 4.11, 28.05], [-6.33, 2.74, 48.82], [-6.34, 6.16, 48.82], [-4.86, 0.69, 48.58], [-5.23, 4.46, 48.49], [-3.68, 5.92, 48.24], [-3.68, 2.99, 48.23], [-7.8, 6.38, 46.82], [-7.8, 2.54, 46.82], [-2.4, 6.26, 46.69], [-2.4, 2.66, 46.68], [-6.16, 0.67, 46.77], [-9.03, 4.46, 46.68], [-1.44, 4.46, 46.8], [-2.85, 0.67, 47.04], [-5.96, 4.46, 46.68], [-9.37, 0.67, 46.79], [-3.66, 6.05, 45.17], [-0.79, 6.7, 45.36], [-0.8, 2.22, 45.35], [-3.66, 2.87, 45.16], [-10.65, 4.46, 45.09], [-5.18, 0.67, 44.74], [-5.1, 4.46, 44.8], [-10.53, 0.67, 45.04], [-6.39, 2.88, 44.52], [-9.21, 2.21, 44.52], [-9.21, 6.71, 44.52], [-6.39, 6.04, 44.52], [-2.22, 2.57, 43.0], [-2.22, 6.35, 43.0], [-7.82, 2.57, 43.0], [-7.82, 6.35, 43.0], [-0.82, 4.46, 43.0], [-3.62, 0.68, 43.0], [-6.92, 0.67, 43.0], [-8.72, 4.46, 43.0], [-0.33, 0.66, 43.0], [-4.12, 4.47, 43.0], [-9.22, 2.23, 41.44], [-6.43, 2.9, 41.44], [-6.42, 6.02, 41.44], [-9.22, 6.69, 41.44], [-5.02, 0.67, 41.11], [-10.62, 4.46, 41.11], [-10.62, 0.67, 41.11], [-5.02, 4.46, 41.11], [-0.82, 6.69, 40.78], [-3.62, 6.02, 40.79], [-3.62, 2.9, 40.78], [-0.82, 2.23, 40.79], [-7.82, 6.35, 39.23], [-7.82, 2.57, 39.23], [-2.22, 6.35, 39.23], [-2.22, 2.57, 39.23], [-6.42, 0.67, 39.23], [-9.22, 4.46, 39.23], [-1.32, 4.46, 39.23], [-3.13, 0.67, 39.23], [-5.93, 4.45, 39.23], [-9.72, 0.68, 39.23], [-3.62, 6.02, 37.67], [-0.83, 6.69, 37.67], [-0.82, 2.24, 37.67], [-3.62, 2.9, 37.67], [-10.62, 4.46, 37.34], [-5.02, 0.67, 37.34], [-5.02, 4.46, 37.34], [-10.62, 0.67, 37.34], [-6.42, 2.9, 37.01], [-9.22, 2.23, 37.01], [-9.22, 6.69, 37.01], [-6.42, 6.02, 37.01], [-2.22, 2.57, 35.45], [-2.22, 6.35, 35.45], [-7.82, 2.57, 35.45], [-7.82, 6.35, 35.45], [-0.82, 4.46, 35.45], [-3.62, 0.68, 35.45], [-6.92, 0.67, 35.45], [-8.72, 4.46, 35.46], [-0.33, 0.66, 35.45], [-4.12, 4.47, 35.45], [-9.2, 2.19, 33.93], [-6.39, 2.88, 33.94], [-6.4, 6.01, 33.96], [-9.23, 6.69, 33.93], [-5.2, 0.65, 33.7], [-10.58, 4.48, 33.42], [-10.55, 0.65, 33.41], [-5.08, 4.46, 33.59], [-0.81, 6.67, 33.1], [-3.66, 6.11, 33.25], [-3.62, 2.84, 33.24], [-0.76, 2.32, 33.14], [-7.77, 6.35, 31.7], [-7.77, 2.5, 31.74], [-2.42, 6.3, 31.71], [-2.28, 2.7, 31.78], [-6.14, 0.62, 31.68], [-9.09, 4.41, 31.68], [-1.44, 4.52, 31.43], [-2.47, 0.73, 31.18], [-5.96, 4.48, 31.78], [-9.46, 0.65, 31.66], [-3.83, 5.99, 30.24], [-3.67, 3.09, 30.28], [-4.54, 1.0, 29.8], [-5.4, 4.43, 29.79], [-6.44, 2.72, 29.79], [-6.83, 5.83, 29.64]], "largest_force_eV_per_A": 0.023}, "notes_on_the_results": {"warnings": ["Alone, the slab of BaSiN₂ has states deep in its gap, as a face that isn't fully reconstructed does. Its bare levels, the dipole and the work may therefore be far from a real surface's, and so may the line-up where the crystals hardly bond.", "La₂Zr₂O₇'s bare levels, and so the dipole, are those of its partly filled plane, and may be far from a real surface's. So may the line-up, where the crystals hardly bond."]}, "run_times": ["structure search with the learned potential PET-MAD and D3 (238 atoms): 1,039 s on 16 vCPUs (Intel Xeon).", "r²SCAN+rVV10 potentials and edges of a bulk crystal in our DFT code, 2 runs (16 to 22 atoms): 5 to 9 s each on 16 vCPUs (AMD EPYC).", "HSE06 band edges of a bulk crystal in our DFT code (16 atoms): 11 s on 16 vCPUs (Intel Xeon).", "HSE06 band edges of a bulk crystal in our DFT code (22 atoms): 13 s on 60 vCPUs (AMD EPYC).", "r²SCAN+rVV10 relaxation of a slab in our DFT code, 3 runs (110 to 238 atoms): 75 to 787 s each on 16 vCPUs (AMD EPYC, Intel Xeon).", "r²SCAN+rVV10 single point of a slab in our DFT code, 3 runs (110 to 238 atoms): 55 to 295 s each on 16 vCPUs (AMD EPYC)."]}